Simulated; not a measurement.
{"property": "nucleation of a metal on a surface: a small cluster, flat against heaped", "metal": "Fe", "atoms": 4, "substrate": "bare GaAs(110)", "series": ["Fe clusters on bare GaAs(110), by the number of atoms", "Clusters of 4 atoms on bare GaAs(110), by the metal", "Clusters of 4 Fe atoms, by the substrate"], "slab": "The slab was cut from the bulk crystal, with 5 atomic layers and a bare, relaxed back. The lowest 2 are held. Its cell has 60 atoms.", "method": "Plane-wave PAW DFT, with a dipole correction, a 2×2 k-mesh shifted off Γ and 0.03 eV of Gaussian smearing, from which the energies are extrapolated to none. r²SCAN+rVV10 (cutoff 510 eV) chose the structures. PBEsol (420 eV) and rev-vdW-DF2 (420 eV) relaxed those again wherever they give a value, with no wider search. All are on r²SCAN+rVV10's lattice. HSE06+D3(BJ) (420 eV) gives single points on r²SCAN+rVV10's structures. In the DFT code each final energy had a search for lower electronic states with collinear spins, which doesn't try every magnetic order. There is no spin–orbit, zero-point or thermal term, and no vibrations were calculated. The free atom is in each method's lowest state, which needn't be the real atom's.", "search": "The learned potentials PET-MAD-S v1.6.0 and PET-OMat-S v1.0.0 (with D3) and a third one relaxed 522 random, grown and altered starts, some of them as deep as the lone adatom, and any that split or came within 4.3 Å of its periodic image was dropped. r²SCAN+rVV10 at 450 eV on a 1×1 k-mesh shifted off Γ began to relax 35 of their low structures, and went on with 7, of which 3 had the full settings. A potential also chose some of the relaxations' steps, but every structure here ends on DFT's own forces (at most 0.06 eV/Å, or 0.08 in the other relaxed methods).", "definitions": "A cluster is heaped if an atom sits on top of others, or stands over 1.2 Å above one and clearly further from the slab, so an upright one counts. Any other is called flat, and can be tilted, puckered or even three-dimensional. Either may be a saddle. One under which a bond of the slab has parted counts apart, as reacted. Reactions, alloying and defects weren't searched for. But for their difference, the energies are of the lower of flat and heaped, and a positive binding is a gain.", "known_errors": "This method missed our own marks against measurements. In r²SCAN+rVV10, dimers' binding on metals had a median error of 47% (0.09 eV; always guessing the measured median gives 34%), too strong in 6 of 14, with the right sign in 10 of 11 changes over 0.1 eV. Lone atoms' binding, nearly all on metals, had a median error of 26% (0.53 eV; always guessing the measured median gives 15%), too strong in 21 of 26, with the right sign in 48 of 62 changes over 0.1 eV. Whether the flat cluster of six is the lower gave the observed wetting in 50 of 59 pairs, and wrongly said 'wets' in 9 and 'does not wet' in 0, while guessing that metals alone are wetted gets 50. No nitride, silica or passivated face was among these. A search of twice the effort from another seed, on 25 random pairs of this sort, ended over 0.1 eV lower for 8 of 129 structures and as much higher for 1 (by at most 1.2 eV, or 11% of that one's binding against free atoms). It found 6 forms that the first hadn't, and missed 3. With a denser mesh (and a metal one layer thicker) or a wider sheet, the binding per atom of 12 clusters of four against free atoms moved by at most 0.09 eV (2%). Heaped less flat moved by at most 0.11 eV (10% of its mean size), but for one case whose new search missed the lowest heap, by 2.0 eV.", "doubts": ["Some of these results are doubtful; see the notes after them."], "note": "Its flat form's atoms differ in height by 1.4 Å, so that form isn't a level layer.", "energies_eV": {"heaped less flat, for the whole cluster (positive if flat is lower)": {"r²SCAN+rVV10": -0.55, "HSE06+D3(BJ)": -0.56}, "binding per atom, against lone adatoms": {"r²SCAN+rVV10": 0.61, "HSE06+D3(BJ)": 0.49}, "binding of the last atom, against a lone adatom": {"r²SCAN+rVV10": 1.22}, "energy per atom over the bulk metal": {"r²SCAN+rVV10": 1.48, "rev-vdW-DF2": 1.47}, "binding per atom, against free atoms": {"r²SCAN+rVV10": 3.41, "rev-vdW-DF2": 3.56, "HSE06+D3(BJ)": 2.45}, "binding against two clusters, of 2 and 2 atoms": {"r²SCAN+rVV10": 1.64, "rev-vdW-DF2": 1.12, "HSE06+D3(BJ)": 0.98}}, "agreement_on_the_sign": {"heaped less flat, for the whole cluster (positive if flat is lower)": "all 2 methods agree", "binding per atom, against lone adatoms": "all 2 methods agree"}, "changes_of_form": ["In PBEsol the flat cluster reacted with the surface.", "In rev-vdW-DF2 the flat cluster reacted with the surface.", "In PBEsol the heaped cluster reacted with the surface.", "The methods' values for the flat cluster are of unlike magnetic states, whose atoms' moments sum to 10.7 μB in r²SCAN+rVV10, 5.7 μB in PBEsol, 8.0 μB in rev-vdW-DF2 and 11.2 μB in HSE06+D3(BJ)."], "reacted_over_the_lowest_intact_in_r²SCAN+rVV10_eV": -0.46, "structures_in_r²SCAN+rVV10": {"surface_cell_ang": [[11.98, 0.0], [0.0, 11.3]], "flat": {"shape": "planar", "raised_atoms": 0, "distances_between_neighbours_ang": [2.36, 2.4, 2.76], "each_atom's_nearest_in_the_slab_ang": ["Ga 2.45, Ga 2.46, As 2.57, As 2.59, Ga 2.62, As 2.81", "As 2.33, Ga 2.38, As 2.49, As 2.64", "As 2.41, Ga 2.48, As 2.50, Ga 2.51, Ga 2.72", "As 2.45, As 2.48, As 2.53, Ga 2.59, Ga 2.66, Ga 2.72"], "heights_over_the_clean_slab's_highest_atom_but_H_ang": [-0.38, -1.71, -0.31, -1.29], "largest_move_of_a_slab_atom_but_H_ang": 1.34, "bader_charge_e": 1.39, "atoms'_Hirshfeld_moments_muB": [2.6, 2.5, 2.7, 2.9], "moment_of_the_cell_muB": 10.0, "highest_filled_and_lowest_empty_level_on_the_mesh_from_the_vacuum_eV": [-4.7, -4.27], "binding_within_the_cluster_lifted_off_and_frozen_eV": 4.71, "binding_of_that_frozen_cluster_to_the_slab_eV": 8.36, "distance_to_its_periodic_image_ang": 8.3, "atoms_from_its_middle_ang": ["Fe -1.66 -0.34 0.54", "Fe -1.32 1.63 -0.79", "Fe 0.85 -1.50 0.62", "Fe 2.13 0.21 -0.37"], "nearest_slab_atoms_ang": ["As -1.60 2.47 1.37", "Ga -1.75 3.97 -1.02", "As 2.16 -3.29 1.55", "As 0.01 -0.36 -1.45", "Ga 0.31 0.80 1.47", "Ga -3.60 1.17 0.57", "Ga 2.55 -2.27 -1.01", "As 4.35 -0.39 -1.32", "As 2.31 2.38 0.92", "As -1.80 -2.88 0.90", "Ga -1.83 -2.01 -1.47", "As -1.78 2.47 -3.25", "Ga 4.47 1.38 0.38", "Ga 0.25 -4.15 0.39", "As -3.73 -0.46 -1.36", "Ga 0.23 1.07 -3.40"]}, "heaped": {"shape": "three-dimensional", "raised_atoms": 1, "distances_between_neighbours_ang": [2.35, 2.35, 2.35, 2.37, 2.37, 2.5], "each_atom's_nearest_in_the_slab_ang": ["As 2.57, As 2.63, As 2.64, Ga 2.71, Ga 2.72", "Ga 2.40, As 2.52, As 2.67", "Ga 2.40, As 2.51, As 2.69", "As 2.43, Ga 2.46, Ga 2.47"], "heights_over_the_clean_slab's_highest_atom_but_H_ang": [-1.05, 0.15, 0.14, 1.3], "largest_move_of_a_slab_atom_but_H_ang": 1.1, "bader_charge_e": 1.26, "atoms'_Hirshfeld_moments_muB": [2.9, 2.9, 2.9, 3.0], "moment_of_the_cell_muB": 12.0, "highest_filled_and_lowest_empty_level_on_the_mesh_from_the_vacuum_eV": [-4.41, -3.72], "binding_within_the_cluster_lifted_off_and_frozen_eV": 7.63, "binding_of_that_frozen_cluster_to_the_slab_eV": 5.99, "distance_to_its_periodic_image_ang": 9.5, "atoms_from_its_middle_ang": ["Fe 0.00 0.80 -1.19", "Fe -1.25 -0.81 0.01", "Fe 1.25 -0.81 0.01", "Fe 0.00 0.82 1.16"], "nearest_slab_atoms_ang": ["Ga -2.23 1.36 0.26", "Ga 2.22 1.38 0.27", "As -0.01 3.01 0.12", "As 1.91 -0.54 -2.40", "As -1.92 -0.54 -2.40", "As -0.01 -3.16 -0.28", "Ga 0.00 3.70 -2.22", "Ga 0.00 -2.04 -2.60"]}, "reacted": {"shape": "three-dimensional", "distances_between_neighbours_ang": [2.33, 2.34, 2.37, 2.42, 2.46, 2.53], "each_atom's_nearest_in_the_slab_ang": ["As 2.37, Ga 2.40, Ga 2.43, Ga 2.44", "As 2.37, As 2.43, Ga 2.58, Ga 2.68", "Ga 2.46, Ga 2.49, As 2.50, As 2.54, Ga 2.56, As 2.73", "As 2.39"], "heights_over_the_clean_slab's_highest_atom_but_H_ang": [0.1, -0.36, -0.61, 1.5], "slab_bonds_parted": {"As–Ga": 3}, "largest_move_of_a_slab_atom_but_H_ang": 2.78, "bader_charge_e": 0.99, "atoms'_Hirshfeld_moments_muB": [2.2, 2.7, 2.6, 3.1], "moment_of_the_cell_muB": 10.0, "highest_filled_and_lowest_empty_level_on_the_mesh_from_the_vacuum_eV": [-4.66, -4.33], "distance_to_its_periodic_image_ang": 9.0, "atoms_from_its_middle_ang": ["Fe 0.87 -1.26 -0.06", "Fe -1.28 -0.37 -0.52", "Fe 0.64 1.08 -0.77", "Fe -0.22 0.54 1.35"], "nearest_slab_atoms_ang": ["As -3.10 -1.85 -0.19", "As 2.15 0.36 1.10", "Ga -0.76 -2.88 -0.75", "Ga 2.67 -2.76 -0.69", "As -1.16 0.96 -2.55", "Ga 0.91 -0.74 -2.44", "Ga -1.37 2.47 -0.41", "Ga 2.85 2.33 -0.44", "Ga -3.20 -0.56 -2.38", "As 0.78 3.74 -0.17", "As 2.82 0.91 -2.51"]}}, "states_in_HSE06+D3(BJ)": {"flat": {"moment_of_the_cell_muB": 10.0, "highest_filled_and_lowest_empty_level_on_the_mesh_from_the_vacuum_eV": [-4.72, -4.08]}, "heaped": {"moment_of_the_cell_muB": 12.0, "highest_filled_and_lowest_empty_level_on_the_mesh_from_the_vacuum_eV": [-4.48, -3.49]}, "clean slab": {"band_edges_from_the_vacuum_on_a_2x2_mesh_through_Gamma_eV": [-5.33, -4.0]}, "D3's_part_of_heaped_less_flat_which_can_jump_with_coordination_eV": 0.2}, "lone_adatom": {"binding_against_the_free_atom_eV": {"r²SCAN+rVV10": 2.8, "HSE06+D3(BJ)": 1.96}, "in_r²SCAN+rVV10": {"each_atom's_nearest_in_the_slab_ang": ["Ga 2.48, Ga 2.48, Ga 2.56, As 2.64, As 2.75, As 2.76"], "heights_over_the_clean_slab's_highest_atom_but_H_ang": [-0.44], "largest_move_of_a_slab_atom_but_H_ang": 0.39, "bader_charge_e": 0.47, "atoms'_Hirshfeld_moments_muB": [2.7], "moment_of_the_cell_muB": 2.0, "highest_filled_and_lowest_empty_level_on_the_mesh_from_the_vacuum_eV": [-4.77, -3.82]}}, "free_atom's_unpaired_electrons": {"r²SCAN+rVV10": 4.0, "PBEsol": 4.0, "rev-vdW-DF2": 4.0, "HSE06+D3(BJ)": 4.0}, "bulk_metal_cohesive_energy_eV": {"r²SCAN+rVV10": 4.88, "PBEsol": 5.66, "rev-vdW-DF2": 5.03}, "clean_slab_in_r²SCAN+rVV10": {"band_edges_from_the_vacuum_on_a_2x2_mesh_through_Gamma_eV": [-5.17, -4.16]}, "other_runs": "Those of the lone adatom, the clean slab and the other references are in this pair's record of two atoms, and each smaller cluster's in its own.", "notes_on_the_results": {"doubts": ["An atom of the heaped cluster of 3 lies 0.9 Å below the slab's highest atom but H, and so in the surface or a hollow of it.", "An atom of the flat cluster lies 1.7 Å below the slab's highest atom but H, and so in the surface or a hollow of it.", "An atom of the heaped cluster lies 1.1 Å below the slab's highest atom but H, and so in the surface or a hollow of it.", "The flat cluster lies down in the surface or beneath it, and the heaped one higher, so heaped less flat compares two places, and isn't a preference of shape.", "With 2, 3 and 4 Fe a reacted structure lies lower in r²SCAN+rVV10, so the intact ones that the energies use are only metastable."]}, "run_times": ["relaxations with a learned potential, and not DFT, 5 runs (64 atoms): 1 to 26 s each on one shared H100.", "search for a cluster's structures on the learned potential PET-MAD-S v1.6.0 (64 atoms): 596 s on 8 vCPUs (AMD EPYC).", "search for a cluster's structures on the learned potential PET-OMat-S v1.0.0 (64 atoms): 368 s on 8 vCPUs (AMD EPYC).", "r²SCAN+rVV10 points of a first look at a cluster, in the DFT code, 6 runs (64 atoms): 11 to 19 s each on one H100.", "r²SCAN+rVV10 points of a first look at a cluster (first steps chosen on PET-MAD-S v1.6.0, corrected to them), in the DFT code, 14 runs (64 atoms): 19 to 26 s each on one H100.", "r²SCAN+rVV10 points of a first look at a cluster (first steps chosen on PET-OMat-S v1.0.0, corrected to them), in the DFT code, 15 runs (64 atoms): 18 to 37 s each on one H100.", "r²SCAN+rVV10 points that relax a cluster (first steps chosen on PET-OMat-S v1.0.0, corrected to them), in the DFT code, 5 runs (64 atoms): 17 to 54 s each on one H100.", "r²SCAN+rVV10 points that relax a cluster (first steps chosen on PET-MAD-S v1.6.0, corrected to them), in the DFT code (64 atoms): 56 s on one H100.", "r²SCAN+rVV10 points that relax a cluster, in the DFT code (64 atoms): 19 s on one H100.", "r²SCAN+rVV10 points that relax a cluster, with the search for lower states (first steps chosen on PET-OMat-S v1.0.0, corrected to them), in the DFT code, 2 runs (64 atoms): 45 to 55 s each on one H100.", "r²SCAN+rVV10 points that relax a cluster, with the search for lower states, in the DFT code (64 atoms): 43 s on one H100.", "search for a cluster's structures at the lone adatom's depth, on the learned potential PET-MAD-S v1.6.0, 2 runs (64 atoms): 89 to 102 s each on 16 vCPUs (Intel Xeon).", "search for a cluster's structures at the lone adatom's depth, on the learned potential PET-OMat-S v1.0.0, 2 runs (64 atoms): 69 to 104 s each on 16 vCPUs (AMD EPYC, Intel Xeon).", "PBEsol points that relax a cluster, with the search for lower states (first steps chosen on PET-OMat-S v1.0.0, corrected to them), in the DFT code (64 atoms): 75 s on one H100.", "rev-vdW-DF2 points that relax a cluster, with the search for lower states (first steps chosen on PET-OMat-S v1.0.0, corrected to them), in the DFT code (64 atoms): 81 s on one H100.", "HSE06+D3(BJ) single point of a cluster on its slab, with the search for lower states, in the DFT code, 2 runs (64 atoms): 140 to 173 s each on one H100.", "r²SCAN+rVV10 single points of a cluster lifted off its slab, with the search for lower states, in the DFT code, 2 runs (4 atoms): 22 to 30 s each on one H100.", "PBEsol points that relax a cluster, with the search for lower states, in the DFT code, 2 runs (64 atoms): 23 to 61 s each on one H100.", "rev-vdW-DF2 points that relax a cluster, with the search for lower states, in the DFT code (64 atoms): 37 s on one H100."]}